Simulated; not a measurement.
{"formula": "Sr2PtTiO6", "space_group": "P2_1/c", "property": "phonon spectrum", "method": {"name": "harmonic phonons by finite displacements in r²SCAN", "program": "The DFT code for the forces and phonopy 4.13 for the interpolation, with our own scripts for the force constants and sums", "known_error": "In our tests of r²SCAN on insulators without moments, the highest optical frequency at Γ, without any longitudinal shift, was typically 1.3% from the measured one (91 crystals) and the entropy at 298 K 1.2% (62), with nine in ten within about 6 and 4%, but one soft polar mode was 30% too low."}, "notes": ["The force constants are from frozen waves at 8 distinct wavevectors, on a superlattice that is at least 11 Å across.", "The LO–TO splitting is from Born charges and ε∞ found by perturbation theory with r²SCAN.", "The sums over the modes are given whether or not the crystal survives to each temperature, and leave out anharmonicity and thermal expansion.", "An instability between the calculated wavevectors could be missed, as could a weak one to a uniform strain.", "The Debye temperature is that of a Debye spectrum with the same mean frequency, and can lie far from the usual one, which rests on the sound waves.", "The dispersion's lines are in the reciprocal axes of the conventional cell, and run from Γ up to the wave that doubles the primitive cell. A point with * is interpolated, which is least sure for the lowest branches, and can make a real mode imaginary. At ζ = 0 the longitudinal modes have their shift for that direction.", "Wavevectors q are in the reciprocal axes of the conventional cell.", "The values leave out spin–orbit coupling.", "The remaining notes are on the crystal's structure and ground state.", "In our tests on compounds of Rh, Ir, Pd, Pt or Au with oxygen or a halogen, the gap in r²SCAN was typically 30 to 50% narrower than HSE06's, which may itself be too wide.", "With spin–orbit coupling a gap in r²SCAN is usually too narrow, so it needn't be nearer the real one than the gap without."], "values": {"has_imaginary_modes": false, "highest_frequency_cm-1": 808, "optical_frequencies_at_gamma_cm-1": [61, 75, 79, 97, 104, 114, 116, 116, 133, 138, 140, 142, 144, 145, 152, 160, 173, 174, 186, 226, 256, 260, 274, 280, 285, 286, 290, 296, 296, 298, 302, 305, 319, 321, 324, 327, 334, 340, 355, 361, 368, 380, 383, 409, 415, 555, 557, 565, 565, 570, 571, 696, 697, 698, 744, 796, 800], "frequencies_at_zone_boundary_cm-1": {"q = (0, 0, 1/2)": [52, 52, 69, 69, 93, 93, 118, 118, 122, 122, 127, 127, 131, 131, 150, 150, 153, 153, 172, 172, 173, 173, 233, 233, 256, 256, 277, 277, 291, 291, 298, 298, 303, 303, 307, 307, 322, 322, 335, 335, 362, 362, 380, 380, 399, 399, 433, 433, 557, 557, 570, 570, 659, 659, 697, 697, 762, 762, 797, 797], "q = (1/2, 0, 1/2)": [80, 80, 90, 90, 101, 101, 112, 112, 124, 124, 131, 131, 145, 145, 157, 157, 175, 175, 181, 181, 196, 196, 226, 226, 255, 255, 261, 261, 280, 280, 283, 283, 305, 305, 310, 310, 339, 339, 351, 351, 362, 362, 383, 383, 412, 412, 444, 444, 562, 562, 597, 597, 677, 677, 693, 693, 768, 768, 795, 795], "q = (0, 1/2, 0)": [84, 84, 92, 92, 102, 102, 118, 118, 131, 131, 137, 137, 140, 140, 166, 166, 172, 172, 181, 181, 202, 202, 233, 233, 266, 266, 271, 271, 285, 285, 289, 289, 301, 301, 306, 306, 315, 315, 366, 366, 370, 370, 377, 377, 399, 399, 436, 436, 562, 562, 598, 598, 675, 675, 697, 697, 765, 765, 794, 794], "q = (1/2, 1/2, 1/2)": [84, 84, 94, 94, 106, 106, 109, 109, 115, 115, 122, 122, 137, 137, 140, 140, 174, 174, 187, 187, 233, 233, 254, 254, 270, 270, 276, 276, 276, 276, 301, 301, 303, 303, 315, 315, 319, 319, 332, 332, 349, 349, 362, 362, 410, 410, 413, 413, 556, 556, 564, 564, 569, 569, 697, 697, 744, 744, 795, 795], "q = (1/2, 0, 0)": [86, 89, 96, 96, 98, 105, 106, 112, 115, 117, 128, 133, 152, 155, 169, 172, 176, 190, 194, 194, 195, 196, 220, 233, 233, 237, 267, 270, 271, 278, 279, 292, 296, 312, 314, 316, 341, 345, 352, 359, 360, 365, 375, 377, 415, 416, 453, 454, 597, 598, 602, 603, 692, 692, 696, 696, 774, 775, 794, 794], "q = (0, 1/2, 1/2)": [96, 96, 98, 98, 104, 104, 108, 108, 117, 117, 132, 132, 158, 158, 174, 174, 189, 189, 190, 190, 203, 203, 239, 239, 259, 259, 261, 261, 276, 276, 283, 283, 300, 300, 303, 303, 348, 348, 359, 359, 366, 366, 374, 374, 406, 406, 445, 445, 598, 598, 601, 601, 694, 694, 697, 697, 772, 772, 793, 793], "q = (1/2, 1/2, 0)": [99, 99, 100, 100, 104, 104, 106, 106, 116, 116, 126, 126, 150, 150, 153, 153, 184, 184, 193, 193, 203, 203, 248, 248, 262, 262, 268, 268, 277, 277, 298, 298, 307, 307, 313, 313, 323, 323, 337, 337, 357, 357, 385, 385, 409, 409, 420, 420, 557, 557, 568, 568, 639, 639, 696, 696, 753, 753, 793, 793]}, "dispersion_cm-1": {"(ζ, 0, 0)": {"ζ = 0": [0, 0, 0, 61, 75, 79, 97, 105, 114, 116, 116, 133, 138, 140, 144, 144, 145, 160, 162, 173, 174, 186, 226, 256, 261, 274, 280, 286, 286, 296, 296, 298, 302, 305, 319, 321, 321, 327, 331, 336, 353, 361, 368, 380, 383, 409, 415, 440, 556, 557, 565, 566, 570, 696, 697, 698, 744, 760, 796, 800], "ζ = 1/4*": [61, 64, 87, 89, 101, 106, 111, 113, 120, 125, 130, 135, 135, 138, 143, 147, 156, 160, 163, 176, 186, 211, 225, 240, 242, 262, 275, 279, 281, 289, 297, 302, 303, 309, 309, 319, 327, 333, 334, 350, 364, 364, 377, 381, 402, 418, 428, 449, 573, 575, 577, 585, 626, 694, 699, 702, 754, 758, 800, 805], "ζ = 1/2": [86, 89, 96, 96, 98, 105, 106, 112, 115, 117, 128, 133, 152, 155, 169, 172, 176, 190, 194, 194, 195, 196, 220, 233, 233, 237, 267, 270, 271, 278, 279, 292, 296, 312, 314, 316, 341, 345, 352, 359, 360, 365, 375, 377, 415, 416, 453, 454, 597, 598, 602, 603, 692, 692, 696, 696, 774, 775, 794, 794]}, "(0, ζ, 0)": {"ζ = 0": [0, 0, 0, 61, 75, 79, 97, 104, 116, 116, 116, 133, 140, 142, 144, 145, 152, 156, 160, 173, 174, 186, 226, 256, 260, 278, 285, 285, 286, 290, 296, 296, 302, 305, 311, 321, 324, 327, 334, 340, 355, 359, 368, 380, 383, 409, 415, 426, 555, 564, 565, 570, 571, 696, 697, 698, 744, 756, 796, 800], "ζ = 1/4*": [47, 50, 81, 94, 98, 100, 111, 114, 119, 122, 133, 134, 140, 144, 149, 152, 157, 159, 165, 166, 179, 206, 226, 256, 259, 270, 279, 282, 285, 290, 295, 298, 299, 303, 304, 309, 327, 328, 343, 349, 362, 372, 379, 380, 381, 407, 424, 432, 563, 563, 580, 583, 605, 693, 698, 701, 746, 765, 795, 802], "ζ = 1/2": [84, 84, 92, 92, 102, 102, 118, 118, 131, 131, 137, 137, 140, 140, 166, 166, 172, 172, 181, 181, 202, 202, 233, 233, 266, 266, 271, 271, 285, 285, 289, 289, 301, 301, 306, 306, 315, 315, 366, 366, 370, 370, 377, 377, 399, 399, 436, 436, 562, 562, 598, 598, 675, 675, 697, 697, 765, 765, 794, 794]}, "(0, 0, ζ)": {"ζ = 0": [0, 0, 0, 61, 75, 79, 97, 105, 114, 116, 116, 134, 138, 140, 144, 145, 152, 157, 160, 173, 174, 186, 226, 256, 261, 274, 280, 286, 286, 296, 296, 298, 301, 304, 319, 321, 321, 327, 331, 340, 354, 361, 368, 380, 383, 409, 415, 431, 557, 557, 565, 570, 571, 696, 697, 698, 744, 758, 796, 800], "ζ = 1/4*": [31, 36, 55, 73, 81, 93, 103, 109, 113, 116, 119, 128, 134, 139, 142, 148, 152, 158, 160, 166, 180, 200, 227, 238, 257, 267, 274, 282, 290, 296, 298, 299, 300, 302, 312, 315, 320, 332, 332, 334, 355, 367, 371, 383, 386, 411, 425, 432, 557, 558, 569, 570, 599, 687, 697, 697, 747, 766, 797, 801], "ζ = 1/2": [52, 52, 69, 69, 93, 93, 118, 118, 122, 122, 127, 127, 131, 131, 150, 150, 153, 153, 172, 172, 173, 173, 233, 233, 256, 256, 277, 277, 291, 291, 298, 298, 303, 303, 307, 307, 322, 322, 335, 335, 362, 362, 380, 380, 399, 399, 433, 433, 557, 557, 570, 570, 659, 659, 697, 697, 762, 762, 797, 797]}}, "density_of_states": {"bin_width_cm-1": 50, "percent_of_modes": [0, 7, 16, 11, 6, 13, 12, 8, 6, 0, 0, 7, 1, 4, 1, 5, 2]}, "mean_frequency_cm-1": 325, "mean_frequency_by_element_cm-1": {"Sr": 132, "Pt": 204, "Ti": 303, "O": 413}, "debye_temperature_of_the_mean_frequency_K": 623, "widest_gap_cm-1": 101, "branch_groups": [{"branches": 48, "range_cm-1": [0, 454], "kinetic_energy_percent": {"O": 51, "Sr": 25, "Ti": 12, "Pt": 12}}, {"branches": 8, "range_cm-1": [555, 705], "kinetic_energy_percent": {"O": 95}}, {"branches": 2, "range_cm-1": [743, 787], "kinetic_energy_percent": {"O": 93}}, {"branches": 2, "range_cm-1": [793, 808], "kinetic_energy_percent": {"O": 98}}], "zero_point_energy_meV_per_atom": 60.4, "vibrational_free_energy_meV_per_atom": {"50 K": 60, "100 K": 58, "200 K": 48, "298 K": 29, "600 K": -65, "1000 K": -246}, "vibrational_entropy_J_per_K_mol_atoms": {"50 K": 1.4, "100 K": 5.6, "200 K": 14.5, "298 K": 21.8, "600 K": 37.1, "1000 K": 49.3}, "isochoric_heat_capacity_J_per_K_mol_atoms": {"50 K": 3.4, "100 K": 9.2, "200 K": 16.4, "298 K": 19.9, "600 K": 23.3, "1000 K": 24.3}, "isochoric_specific_heat_at_298_K_J_per_g_K": 0.386, "mean_on_site_force_constant_N_per_m": {"Sr": 107, "Pt": 657, "Ti": 297, "O": 199}, "rms_displacement_along_one_axis_at_298_K_Å": {"Sr": 0.086, "Pt": 0.053, "Ti": 0.066, "O": 0.091}, "rms_displacement_along_one_axis_at_0_K_Å": {"Sr": 0.041, "Pt": 0.024, "Ti": 0.038, "O": 0.058}, "rms_displacement_by_axis_at_298_K_Å": {"Sr": {"a": 0.086, "b": 0.085, "c": 0.082}, "Pt": {"a": 0.054, "b": 0.048, "c": 0.048}, "Ti": {"a": 0.067, "b": 0.061, "c": 0.062}, "O": {"a": 0.09, "b": 0.091, "c": 0.087}}}, "structure": {"cell": {"a": 5.576, "b": 5.534, "c": 9.616, "beta": 125.42}, "sites": [["Sr", "4e", 0.2515, 0.0105, 0.7497], ["Pt", "2a", 0, 0, 0], ["Ti", "2d", 0.5, 0, 0.5], ["O", "4e", 0.2074, 0.0019, 0.2536], ["O", "4e", 0.2614, 0.7305, 0.024], ["O", "4e", 0.2941, 0.2365, 0.0241]], "relaxed_in": "r²SCAN", "starting_structure": "a guess, made by putting other elements into another crystal's structure, and relaxing or resizing it with learned potentials"}, "ground_state": {"method": "r²SCAN", "program": "dft", "energy_above_hull_meV_per_atom": 0, "magnetic_order": "none"}, "notes_on_the_results": {"notes": ["The optical frequencies at Γ are without the shift of the longitudinal modes, which takes none above the highest.", "The zone's boundary is listed only where a wave doubles the cell. The softest mode there has 45% of its kinetic energy on Sr, 40% on O and 12% on Pt, and moves the atoms mostly along b. O moves furthest."]}, "run_times": {"this_property": ["r²SCAN single point, 145 runs: from 9 s (20 atoms, 128 k-points) to 1.7 min (40 atoms, 64 k-points) on 16 vCPUs, summing to 89 min.", "r²SCAN DFPT permittivity and Born charges with their ground state (20 atoms, 96 k-points, further k-points of its own for the field's response): 61 s on 16 vCPUs (AMD EPYC).", "phonopy, phonon spectrum and thermal properties from given force constants (20 atoms): 7 s on 4 vCPUs (AMD EPYC).", "phonopy, phonon density of states from given force constants (20 atoms): 4 s on 4 vCPUs (AMD EPYC).", "phonopy, phonon dispersion from given force constants (20 atoms): 2 s on 4 vCPUs (AMD EPYC).", "Together these used 24 vCPU-hours."]}}